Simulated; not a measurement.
{"material": "Cmc2₁ K₂S₃(100) on R-3m CdCl₂(0001)", "family": "junctions of semiconductors and insulators", "design": {"substrate": "CdCl2", "film": "K2S3", "fit": 1}, "method": "One abrupt interface between two stoichiometric slabs in vacuum, at 0 K, with the film strained to the substrate. Indices are on the axes of each space group's standard setting. Each crystal was relaxed beforehand in r²SCAN+rVV10 in VASP. The learned potential PET-MAD ranked its faces and endings, and with D3 chose the arrangement, and but for magnetic metals and some other magnets set the film's thinning and inner displacements and each slab's far face, which DFT holds as they are. r²SCAN+rVV10 in our DFT code (PAW, 480 eV, dipole correction) relaxed up to 6 Å on each side of the interface, and the same atoms of each slab alone, for up to three pairs of endings. The values are those of the pair with the highest work of separation less the cost of its two cuts, which is the potential's less what the bare slabs gain in DFT. Band edges are those of the unstrained bulk crystals in HSE06, plus any spin–orbit shift from r²SCAN in VASP, lined up by the atoms' potentials in each slab's middle, and followed to the interface along any field there.", "check_against_measurements": {"summary": "The valence offsets were compared with published measurements on 103 pairs, whatever face was measured, and the conduction offsets on 40, many of them derived from measured gaps. They were 0.91 and 0.93 eV off (root mean square). Half of the valence offsets were within 0.38 eV, but 19 missed by over 1 eV, and the worst by 3.9 eV. Sorted afterwards, those with a face that is said to be made neutral by a partly filled plane, or with a warning of a field, did no better than predicting no change, and those with a gap of over 6 eV were about 1.2 eV off. The work and the dipole are unchecked. About a fifth of the library was added after this comparison: most of its magnets, ordered alloys and semimetals, every crystal of over 24 atoms, and those with Pr, Nd or a noble gas.", "properties": {"valence offset": {"bar": "missed, with a mean error in a change of 0.92 eV, against a bar of 0.35 and 1.76 for predicting no change", "least_change_taken_as_resolved": "0.95 eV"}, "conduction offset": {"bar": "missed, with a mean error in a change of 0.70 eV, against a bar of 0.35 and 1.42 for predicting no change", "least_change_taken_as_resolved": "0.95 eV"}}}, "known_limit": "Our DFT code often warns that a k-mesh, which is shifted off Γ, lacks the crystal's symmetry. For 107 bulk crystals with that warning, the HSE06 gaps were within 0.1 eV of VASP's. Its effect on the slabs is untested.", "warnings": ["Nothing tests how far the two crystals would react in time, or whether this interface could be grown. Other faces, endings or oxygen contents can give very different values."], "caution": "Some of these results are doubtful; see the notes after them.", "substrate": {"formula": "CdCl2", "space_group": "R-3m", "lattice_lengths_A": [3.84, 3.84, 17.376], "face": "(0001)", "cells_in_the_ending": 1, "outer_planes_before_relaxing": "Cl, Cd at 1.4 Å, Cl at 2.9 Å", "on_the_relaxed_bare_face": "each element's outermost atom lies at a depth of 0.0 Å for Cl and 1.4 Å for Cd", "hse06_gap_eV": 4.86, "r2scan_rvv10_gap_without_spin_orbit_coupling_eV": 4.06, "spin_orbit_coupling_included": true, "bare_ionisation_energy_eV": 8.77, "bare_electron_affinity_eV": 3.91}, "film": {"formula": "K2S3", "space_group": "Cmc2_1", "lattice_lengths_A": [7.272, 9.871, 7.346], "face": "(100)", "cells_in_the_ending": 1, "outer_planes_before_relaxing": "S₂, K₄S₂ at 1.7 Å", "on_the_relaxed_bare_face": "each element's outermost atom lies at a depth of 0.0 Å for S and 1.3 Å for K", "note": "The lattice lengths are the unstrained crystal's, and the bare levels the strained film's.", "hse06_gap_eV": 2.37, "r2scan_rvv10_gap_without_spin_orbit_coupling_eV": 1.57, "spin_orbit_coupling_included": false, "bare_ionisation_energy_eV": 5.61, "bare_electron_affinity_eV": 3.24}, "fit": "2 cells of K₂S₃(100) on 12 of CdCl₂(0001), with [001] along [1-210], in 153.3 Å² and 244 atoms; the film is strained by +4.5% and +1.1% in the plane and −1.5% along its normal", "values": {"valence_offset_eV": 3.48, "conduction_offset_eV": 0.98, "work_of_separation_J_per_m2": 0.1, "shortest_distance_across_A": 3.21, "interface_dipole_eV": 0.32, "alignment": "staggered (type II), with the lower conduction edge in CdCl₂ and the higher valence edge in K₂S₃"}, "standard_errors": {}, "definitions": {"valence_offset_eV": "The film's valence edge less the substrate's.", "conduction_offset_eV": "The film's conduction edge less the substrate's.", "work_of_separation_J_per_m2": "The energy to part the interface into two relaxed slabs, with the film still strained.", "shortest_distance_across_A": "The shortest distance between an atom of the substrate and one of the film.", "interface_dipole_eV": "How far joining raises the film's levels against the substrate's, from where a common vacuum level puts them."}, "search": ["the learned potential PET-MAD, with D3's dispersion, relaxed 32 placings, and has a work of separation of 0.18 J/m² for this one", "CdCl₂ ends, before relaxing and in one cell of its face, in Cl, Cd at 1.4 Å, Cl at 2.9 Å", "K₂S₃ ends, before relaxing and in one cell of its face, in S₂, K₄S₂ at 1.7 Å"], "other_endings": [], "bonding": "shortest distance across 3.21 Å (S–Cl, the film's atom first); contacts within 1.17 times their covalent radii and 0.7 Å of both atoms' shortest: none", "structure": {"cell_A": [[-7.68, 0.0, 0.0], [0.0, -19.954, 0.0], [0.0, 0.0, 53.76]], "symbols": "Cl Cd Cl Cl Cd Cl Cl Cd Cl Cl Cd Cl Cl Cd Cl Cl Cd Cl Cl Cd Cl Cl Cd Cl Cl Cd Cl Cl Cd Cl Cl Cd Cl Cl Cd Cl Cl Cd Cl Cl Cd Cl Cl Cd Cl Cl Cd Cl Cl Cd Cl Cl Cd Cl Cl Cd Cl Cl Cd Cl Cl Cd Cl Cl Cd Cl Cl Cd Cl Cl Cd Cl Cl Cd Cl Cl Cd Cl Cl Cd Cl Cl Cd Cl Cl Cd Cl Cl Cd Cl Cl Cd Cl Cl Cd Cl Cl Cd Cl Cl Cd Cl Cl Cd Cl Cl Cd Cl Cl Cd Cl Cl Cd Cl Cl Cd Cl Cl Cd Cl Cl Cd Cl Cl Cd Cl Cl Cd Cl Cl Cd Cl Cl Cd Cl Cl Cd Cl Cl Cd Cl Cl Cd Cl S S K K K K S S S S S S K K K K S S S S S S K K K K S S S S S S K K K K S S S S S S K K K K S S S S S S K K K K S S S S S S K K K K S S S S S S K K K K S S S S S S K K K K S S S S S S K K K K S S S S", "substrate_atoms": 144, "positions_from_the_learned_potential_A": [[-3.84, -15.52, 6.78], [-3.84, -13.3, 8.22], [-5.76, -14.41, 9.66], [-3.84, -13.3, 12.62], [-5.76, -14.41, 14.06], [-3.84, -15.52, 15.5], [-5.76, -14.41, 18.41], [-3.84, -15.52, 19.85], [-3.84, -13.3, 21.29], [-3.81, -15.52, 24.24], [-5.74, -16.62, 25.6], [-5.8, -14.37, 27.0], [-0.0, -15.52, 6.78], [-0.0, -13.3, 8.22], [-1.92, -14.41, 9.66], [-0.0, -13.3, 12.62], [-1.92, -14.41, 14.06], [-0.0, -15.52, 15.5], [-1.92, -14.41, 18.41], [-0.0, -15.52, 19.85], [-0.0, -13.3, 21.29], [-0.01, -15.53, 24.18], [-1.9, -16.64, 25.63], [-1.87, -14.37, 27.09], [-1.92, -12.2, 6.78], [-1.92, -9.98, 8.22], [-3.84, -11.09, 9.66], [-1.92, -9.98, 12.62], [-3.84, -11.09, 14.06], [-1.92, -12.19, 15.5], [-3.84, -11.09, 18.41], [-1.92, -12.19, 19.85], [-1.92, -9.98, 21.29], [-1.96, -12.14, 24.24], [-3.83, -13.29, 25.63], [-3.85, -11.12, 27.19], [-3.84, -8.87, 6.78], [-3.84, -6.65, 8.22], [-5.76, -7.76, 9.66], [-3.84, -6.65, 12.62], [-5.76, -7.76, 14.06], [-3.84, -8.87, 15.5], [-5.76, -7.76, 18.41], [-3.84, -8.87, 19.85], [-3.84, -6.65, 21.29], [-3.8, -8.84, 24.35], [-5.77, -9.99, 25.59], [-5.86, -7.83, 27.11], [-5.76, -12.2, 6.78], [-5.76, -9.98, 8.22], [-0.0, -11.09, 9.66], [-5.76, -9.98, 12.62], [-0.0, -11.09, 14.06], [-5.76, -12.19, 15.5], [-0.0, -11.09, 18.41], [-5.76, -12.19, 19.85], [-5.76, -9.98, 21.29], [-5.7, -12.17, 24.17], [-7.67, -13.29, 25.48], [-7.62, -11.16, 27.06], [-0.0, -8.87, 6.78], [-0.0, -6.65, 8.22], [-1.92, -7.76, 9.66], [-0.0, -6.65, 12.62], [-1.92, -7.76, 14.06], [-0.0, -8.87, 15.5], [-1.92, -7.76, 18.41], [-0.0, -8.87, 19.85], [-0.0, -6.65, 21.29], [-0.06, -8.89, 24.26], [-1.91, -9.97, 25.8], [-1.92, -7.69, 27.2], [-1.92, -5.54, 6.78], [-1.92, -3.33, 8.22], [-3.84, -4.43, 9.66], [-1.92, -3.33, 12.62], [-3.84, -4.43, 14.06], [-1.92, -5.54, 15.5], [-3.84, -4.43, 18.41], [-1.92, -5.54, 19.85], [-1.92, -3.33, 21.29], [-1.96, -5.58, 24.25], [-3.88, -6.63, 25.79], [-3.8, -4.34, 27.09], [-3.84, -2.22, 6.78], [-3.84, -0.0, 8.22], [-5.76, -1.11, 9.66], [-3.84, -0.0, 12.62], [-5.76, -1.11, 14.06], [-3.84, -2.22, 15.5], [-5.76, -1.11, 18.41], [-3.84, -2.22, 19.85], [-3.84, -0.0, 21.29], [-3.88, -2.24, 24.15], [-5.76, -3.32, 25.65], [-5.71, -1.11, 27.14], [-5.76, -5.54, 6.78], [-5.76, -3.33, 8.22], [-0.0, -4.43, 9.66], [-5.76, -3.33, 12.62], [-0.0, -4.43, 14.06], [-5.76, -5.54, 15.5], [-0.0, -4.43, 18.41], [-5.76, -5.54, 19.85], [-5.76, -3.33, 21.29], [-5.75, -5.56, 24.28], [-0.03, -6.65, 25.6], [-0.01, -4.44, 27.13], [-0.0, -2.22, 6.78], [-0.0, -0.0, 8.22], [-1.92, -1.11, 9.66], [-0.0, -0.0, 12.62], [-1.92, -1.11, 14.06], [-0.0, -2.22, 15.5], [-1.92, -1.11, 18.41], [-0.0, -2.22, 19.85], [-0.0, -0.0, 21.29], [-7.66, -2.18, 24.28], [-1.92, -3.33, 25.54], [-2.03, -1.15, 27.03], [-1.92, -18.85, 6.78], [-1.92, -16.63, 8.22], [-3.84, -17.74, 9.66], [-1.92, -16.63, 12.62], [-3.84, -17.74, 14.06], [-1.92, -18.85, 15.5], [-3.84, -17.74, 18.41], [-1.92, -18.85, 19.85], [-1.92, -16.63, 21.29], [-1.83, -18.85, 24.25], [-3.85, -0.02, 25.47], [-3.81, -17.82, 27.04], [-5.76, -18.85, 6.78], [-5.76, -16.63, 8.22], [-0.0, -17.74, 9.66], [-5.76, -16.63, 12.62], [-0.0, -17.74, 14.06], [-5.76, -18.85, 15.5], [-0.0, -17.74, 18.41], [-5.76, -18.85, 19.85], [-5.76, -16.63, 21.29], [-5.83, -18.86, 24.25], [-0.0, -19.95, 25.84], [-7.64, -17.61, 27.14], [-0.57, -0.0, 46.98], [-4.42, -15.96, 46.98], [-5.39, -13.65, 45.15], [-1.55, -2.31, 45.15], [-7.2, -17.14, 45.66], [-3.37, -18.79, 45.67], [-3.07, -15.71, 45.44], [-6.9, -0.27, 45.43], [-4.03, -16.32, 43.68], [-0.18, -19.61, 43.67], [-0.26, -14.69, 43.53], [-4.09, -1.27, 43.53], [-5.32, -18.69, 41.84], [-1.49, -17.24, 41.85], [-6.95, -1.98, 41.78], [-3.11, -13.99, 41.78], [-2.89, -0.9, 41.85], [-6.74, -15.07, 41.85], [-4.05, -1.4, 40.18], [-0.21, -14.57, 40.18], [-0.21, -19.55, 39.92], [-4.05, -16.37, 39.92], [-5.28, -13.75, 38.26], [-1.45, -2.22, 38.26], [-7.0, -16.93, 38.26], [-3.15, -18.99, 38.26], [-2.87, -15.92, 38.26], [-6.71, -0.05, 38.26], [-4.05, -16.37, 36.59], [-0.21, -19.56, 36.59], [-0.21, -14.56, 36.34], [-4.05, -1.4, 36.34], [-5.31, -18.71, 34.71], [-1.55, -17.29, 34.65], [-6.9, -2.01, 34.75], [-3.17, -14.04, 34.66], [-2.92, -0.9, 34.65], [-6.83, -15.06, 34.61], [-4.14, -1.26, 32.98], [-0.48, -14.8, 33.0], [-0.1, -19.58, 32.95], [-4.18, -16.47, 32.86], [-5.65, -13.7, 31.68], [-1.58, -2.24, 31.5], [-7.34, -17.1, 30.74], [-3.68, -18.81, 30.44], [-3.05, -15.89, 31.21], [-6.88, -0.19, 31.17], [-4.38, -15.53, 29.67], [-0.63, -0.01, 29.7], [-0.57, -9.98, 46.98], [-4.42, -5.98, 46.98], [-5.39, -3.67, 45.15], [-1.55, -12.29, 45.15], [-7.2, -7.16, 45.66], [-3.37, -8.81, 45.67], [-3.07, -5.73, 45.44], [-6.9, -10.24, 45.43], [-4.03, -6.34, 43.68], [-0.18, -9.63, 43.67], [-0.26, -4.71, 43.53], [-4.09, -11.25, 43.53], [-5.32, -8.71, 41.84], [-1.49, -7.26, 41.85], [-6.95, -11.96, 41.78], [-3.11, -4.01, 41.78], [-2.89, -10.88, 41.85], [-6.74, -5.09, 41.85], [-4.05, -11.38, 40.18], [-0.21, -4.59, 40.18], [-0.21, -9.58, 39.92], [-4.05, -6.39, 39.92], [-5.28, -3.77, 38.26], [-1.45, -12.2, 38.26], [-7.0, -6.95, 38.26], [-3.15, -9.02, 38.26], [-2.87, -5.94, 38.26], [-6.71, -10.03, 38.26], [-4.05, -6.39, 36.59], [-0.21, -9.58, 36.59], [-0.21, -4.59, 36.34], [-4.05, -11.38, 36.34], [-5.21, -8.77, 34.82], [-1.39, -7.29, 34.6], [-7.32, -11.87, 34.43], [-3.1, -4.01, 34.71], [-2.93, -10.95, 34.63], [-6.74, -5.09, 34.65], [-4.1, -11.48, 32.99], [-0.22, -4.64, 32.97], [-7.37, -9.12, 32.66], [-3.96, -6.44, 33.03], [-5.55, -3.5, 31.09], [-2.24, -12.97, 30.09], [-0.37, -7.08, 30.24], [-4.43, -8.99, 31.01], [-3.39, -5.82, 31.14], [-7.6, -10.5, 31.14], [-4.92, -6.18, 29.83], [-1.55, -9.98, 30.01]], "relaxed_positions_A": [[-3.84, -15.52, 6.78], [-3.84, -13.3, 8.22], [-5.76, -14.41, 9.66], [-3.84, -13.3, 12.62], [-5.76, -14.41, 14.06], [-3.84, -15.52, 15.5], [-5.76, -14.41, 18.41], [-3.84, -15.52, 19.85], [-3.84, -13.3, 21.29], [-3.81, -15.51, 24.23], [-5.74, -16.61, 25.62], [-5.81, -14.37, 27.0], [-0.0, -15.52, 6.78], [-0.0, -13.3, 8.22], [-1.92, -14.41, 9.66], [0.0, -13.3, 12.62], [-1.92, -14.41, 14.06], [0.0, -15.52, 15.5], [-1.92, -14.41, 18.41], [0.0, -15.52, 19.85], [0.0, -13.3, 21.29], [-0.01, -15.53, 24.16], [-1.91, -16.62, 25.66], [-1.87, -14.37, 27.07], [-1.92, -12.2, 6.78], [-1.92, -9.98, 8.22], [-3.84, -11.09, 9.66], [-1.92, -9.98, 12.62], [-3.84, -11.09, 14.06], [-1.92, -12.19, 15.5], [-3.84, -11.09, 18.41], [-1.92, -12.19, 19.85], [-1.92, -9.98, 21.29], [-1.97, -12.12, 24.24], [-3.83, -13.28, 25.67], [-3.87, -11.1, 27.17], [-3.84, -8.87, 6.78], [-3.84, -6.65, 8.22], [-5.76, -7.76, 9.66], [-3.84, -6.65, 12.62], [-5.76, -7.76, 14.06], [-3.84, -8.87, 15.5], [-5.76, -7.76, 18.41], [-3.84, -8.87, 19.85], [-3.84, -6.65, 21.29], [-3.8, -8.83, 24.34], [-5.77, -9.99, 25.58], [-5.9, -7.83, 27.08], [-5.76, -12.2, 6.78], [-5.76, -9.98, 8.22], [-0.0, -11.09, 9.66], [-5.76, -9.98, 12.62], [0.0, -11.09, 14.06], [-5.76, -12.19, 15.5], [0.0, -11.09, 18.41], [-5.76, -12.19, 19.85], [-5.76, -9.98, 21.29], [-5.7, -12.18, 24.15], [-7.68, -13.29, 25.48], [-7.6, -11.17, 27.04], [-0.0, -8.87, 6.78], [-0.0, -6.65, 8.22], [-1.92, -7.76, 9.66], [0.0, -6.65, 12.62], [-1.92, -7.76, 14.06], [0.0, -8.87, 15.5], [-1.92, -7.76, 18.41], [0.0, -8.87, 19.85], [0.0, -6.65, 21.29], [-0.08, -8.9, 24.24], [-1.91, -9.96, 25.85], [-1.93, -7.68, 27.18], [-1.92, -5.54, 6.78], [-1.92, -3.33, 8.22], [-3.84, -4.43, 9.66], [-1.92, -3.33, 12.62], [-3.84, -4.43, 14.06], [-1.92, -5.54, 15.5], [-3.84, -4.43, 18.41], [-1.92, -5.54, 19.85], [-1.92, -3.33, 21.29], [-1.98, -5.58, 24.22], [-3.9, -6.63, 25.86], [-3.8, -4.31, 27.05], [-3.84, -2.22, 6.78], [-3.84, -0.0, 8.22], [-5.76, -1.11, 9.66], [-3.84, 0.0, 12.62], [-5.76, -1.11, 14.06], [-3.84, -2.22, 15.5], [-5.76, -1.11, 18.41], [-3.84, -2.22, 19.85], [-3.84, 0.0, 21.29], [-3.89, -2.22, 24.11], [-5.77, -3.31, 25.64], [-5.7, -1.11, 27.11], [-5.76, -5.54, 6.78], [-5.76, -3.33, 8.22], [-0.0, -4.43, 9.66], [-5.76, -3.33, 12.62], [0.0, -4.43, 14.06], [-5.76, -5.54, 15.5], [0.0, -4.43, 18.41], [-5.76, -5.54, 19.85], [-5.76, -3.33, 21.29], [-5.75, -5.56, 24.27], [-0.05, -6.65, 25.6], [-0.02, -4.42, 27.08], [-0.0, -2.22, 6.78], [-0.0, -0.0, 8.22], [-1.92, -1.11, 9.66], [0.0, 0.0, 12.62], [-1.92, -1.11, 14.06], [0.0, -2.22, 15.5], [-1.92, -1.11, 18.41], [0.0, -2.22, 19.85], [0.0, 0.0, 21.29], [-7.66, -2.15, 24.26], [-1.93, -3.32, 25.52], [-2.05, -1.15, 27.01], [-1.92, -18.85, 6.78], [-1.92, -16.63, 8.22], [-3.84, -17.74, 9.66], [-1.92, -16.63, 12.62], [-3.84, -17.74, 14.06], [-1.92, -18.85, 15.5], [-3.84, -17.74, 18.41], [-1.92, -18.85, 19.85], [-1.92, -16.63, 21.29], [-1.82, -18.84, 24.25], [-3.85, -0.0, 25.48], [-3.82, -17.81, 27.03], [-5.76, -18.85, 6.78], [-5.76, -16.63, 8.22], [-0.0, -17.74, 9.66], [-5.76, -16.63, 12.62], [0.0, -17.74, 14.06], [-5.76, -18.85, 15.5], [0.0, -17.74, 18.41], [-5.76, -18.85, 19.85], [-5.76, -16.63, 21.29], [-5.85, -18.84, 24.25], [-0.01, -19.93, 25.9], [-7.64, -17.6, 27.14], [-0.6, -0.0, 46.96], [-4.45, -15.96, 46.97], [-5.42, -13.65, 45.13], [-1.58, -2.32, 45.14], [-7.23, -17.14, 45.65], [-3.4, -18.8, 45.66], [-3.1, -15.71, 45.43], [-6.93, -0.27, 45.42], [-4.06, -16.32, 43.66], [-0.21, -19.61, 43.66], [-0.28, -14.69, 43.52], [-4.12, -1.27, 43.52], [-5.35, -18.69, 41.83], [-1.52, -17.24, 41.83], [-6.98, -1.99, 41.76], [-3.14, -13.99, 41.77], [-2.92, -0.91, 41.84], [-6.77, -15.07, 41.84], [-4.08, -1.4, 40.16], [-0.24, -14.57, 40.16], [-0.24, -19.56, 39.91], [-4.08, -16.37, 39.91], [-5.31, -13.75, 38.25], [-1.48, -2.22, 38.25], [-7.03, -16.93, 38.25], [-3.18, -19.0, 38.25], [-2.9, -15.92, 38.25], [-6.74, -0.05, 38.25], [-4.08, -16.37, 36.58], [-0.24, -19.56, 36.58], [-0.24, -14.57, 36.33], [-4.08, -1.4, 36.33], [-5.34, -18.71, 34.73], [-1.57, -17.31, 34.68], [-6.94, -1.99, 34.74], [-3.18, -14.06, 34.7], [-2.93, -0.91, 34.65], [-6.85, -15.06, 34.6], [-4.16, -1.27, 32.99], [-0.53, -14.83, 33.0], [-0.16, -19.55, 32.9], [-4.22, -16.48, 32.82], [-5.68, -13.71, 31.71], [-1.56, -2.24, 31.5], [-7.27, -17.1, 30.82], [-3.57, -18.85, 30.68], [-3.05, -15.85, 31.2], [-6.88, -0.2, 31.14], [-4.34, -15.47, 29.63], [-0.61, -0.02, 29.64], [-0.6, -9.98, 46.96], [-4.45, -5.98, 46.97], [-5.42, -3.67, 45.13], [-1.58, -12.3, 45.14], [-7.23, -7.16, 45.65], [-3.4, -8.82, 45.66], [-3.1, -5.74, 45.43], [-6.93, -10.25, 45.42], [-4.06, -6.34, 43.66], [-0.21, -9.64, 43.66], [-0.28, -4.72, 43.52], [-4.12, -11.25, 43.52], [-5.35, -8.71, 41.83], [-1.52, -7.27, 41.83], [-6.98, -11.96, 41.76], [-3.14, -4.01, 41.77], [-2.92, -10.88, 41.84], [-6.77, -5.09, 41.84], [-4.08, -11.38, 40.16], [-0.24, -4.59, 40.16], [-0.24, -9.58, 39.91], [-4.08, -6.39, 39.91], [-5.31, -3.77, 38.25], [-1.48, -12.2, 38.25], [-7.03, -6.95, 38.25], [-3.18, -9.02, 38.25], [-2.9, -5.94, 38.25], [-6.74, -10.03, 38.25], [-4.08, -6.39, 36.58], [-0.24, -9.58, 36.58], [-0.24, -4.59, 36.33], [-4.08, -11.38, 36.33], [-5.23, -8.77, 34.8], [-1.45, -7.3, 34.59], [-7.3, -11.88, 34.48], [-3.1, -4.02, 34.75], [-2.92, -10.95, 34.65], [-6.77, -5.08, 34.64], [-4.06, -11.51, 32.99], [-0.32, -4.68, 32.99], [-7.46, -9.24, 32.73], [-4.03, -6.36, 32.95], [-5.47, -3.75, 31.39], [-2.16, -12.83, 30.56], [-0.23, -7.1, 30.49], [-4.36, -8.98, 31.08], [-3.29, -5.88, 31.07], [-7.52, -10.48, 31.06], [-4.8, -6.23, 29.7], [-1.47, -9.94, 29.9]], "largest_force_eV_per_A": 0.037}, "notes_on_the_results": {"warnings": ["The joined cell has rearranged, moving an atom of S in K₂S₃ by 1.4 Å, and another search could end elsewhere."]}, "run_times": ["structure search with the learned potential PET-MAD and D3 (244 atoms): 408 s on 16 vCPUs (AMD EPYC).", "r²SCAN+rVV10 potentials and edges of a bulk crystal in our DFT code, 2 runs (3 to 10 atoms): 5 to 6 s each on 16 vCPUs (AMD EPYC).", "HSE06 band edges of a bulk crystal in our DFT code, 2 runs (3 to 10 atoms): 5 to 12 s each on 16 vCPUs (AMD EPYC).", "r²SCAN+rVV10 relaxation of a slab in our DFT code, 3 runs (100 to 244 atoms): 81 to 1,174 s each on 16 vCPUs (AMD EPYC).", "r²SCAN+rVV10 single point of a slab in our DFT code (244 atoms): 512 s on 60 vCPUs (AMD EPYC).", "r²SCAN+rVV10 single point of a slab in our DFT code, 2 runs (100 to 144 atoms): 98 to 309 s each on 16 vCPUs (AMD EPYC)."]}